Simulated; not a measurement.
{"series": "Ar in conducting nitrides, between the sites", "what_changes": "the host", "about": "These values are gathered from the members' own records, and the series may have further members that aren't given here. A pair of members is compared in the methods that have both. The methods disagree on it if two put it in opposite orders, each by more than any stated margin, and it's otherwise too close to tell if one is within that margin. Signs are counted likewise. A percentage is null where the mean size is within the margin. Agreement between methods doesn't show that they're right.", "quantities": [{"quantity": "the static solution energy from the guest's element, in eV", "methods_and_checks": ["The guest's element is taken as Ar gas. Calculated in VASP, in an ideal crystal, at r²SCAN's structures, which began from learned potentials' searches. The other methods are single points. We found no sound measurement for this sort of guest and host, so these values are unchecked."], "members": [{"member": "TiN", "note": "In its lowest form the guest has taken a host atom's site, and pushed that atom out. Its own record lists a doubt.", "r²SCAN": 14.78, "r²SCAN+rVV10": 14.76, "PBEsol": 14.17, "RPBE": 14.23}, {"member": "Ti₂N", "r²SCAN": 8.07, "r²SCAN+rVV10": 7.86, "PBEsol": 7.66, "RPBE": 8.47}, {"member": "ordered TiAlN₂", "note": "In its lowest form the guest has taken a host atom's site, and pushed that atom out. Its own record lists a doubt.", "r²SCAN": 14.26, "r²SCAN+rVV10": 14.15, "PBEsol": 13.25, "RPBE": 13.64}, {"member": "ZrN", "note": "In its lowest form the guest has taken a host atom's site, and pushed that atom out. Its own record lists a doubt.", "r²SCAN": 12.64, "r²SCAN+rVV10": 12.55, "PBEsol": 12.46, "RPBE": 12.66}, {"member": "orthorhombic MoN", "note": "In its lowest form the guest has taken a host atom's site, and pushed that atom out. Its own record lists a doubt.", "r²SCAN": 12.7, "r²SCAN+rVV10": 12.67, "PBEsol": 12.61, "RPBE": 12.77}, {"member": "HfN", "note": "Its own record lists a doubt.", "r²SCAN": 13.87, "r²SCAN+rVV10": 13.82, "PBEsol": 13.62, "RPBE": 13.73}, {"member": "Ta₂N", "note": "This crystal has empty places, and in the lowest interstitial at least one of its atoms has left its own site, which may take a high barrier. By the quicker settings, the guest in the undisturbed crystal lies about 0.1 eV higher, and would have a higher solution energy, a stronger binding to vacancies and perhaps a lower barrier, by up to that much. Its own record lists a doubt.", "r²SCAN": 11.81, "r²SCAN+rVV10": 11.65, "PBEsol": 11.54, "RPBE": 12.1}, {"member": "Ta₄N₅", "r²SCAN": 7.99, "r²SCAN+rVV10": 7.75, "PBEsol": 7.87, "RPBE": 8.4}, {"member": "ε-TaN", "note": "Its own record lists a doubt.", "r²SCAN": 13.31, "r²SCAN+rVV10": 13.13, "PBEsol": 12.67, "RPBE": 13.31}, {"member": "θ-TaN", "note": "In its lowest form the guest has taken a host atom's site, and pushed that atom out. Its own record lists a doubt.", "r²SCAN": 17.08, "r²SCAN+rVV10": 16.99, "PBEsol": 16.47, "RPBE": 16.89}, {"member": "NbO-type WN", "note": "In its lowest form the guest has taken a host atom's site, and pushed that atom out. This crystal has empty places, and in the lowest interstitial at least one of its atoms has left its own site, which may take a high barrier. By the quicker settings, the guest in the undisturbed crystal lies about 2.8 eV higher, and would have a higher solution energy, a stronger binding to vacancies and perhaps a lower barrier, by up to that much. Its own record lists a doubt.", "r²SCAN": 9.16, "r²SCAN+rVV10": 9.02, "PBEsol": 8.89, "RPBE": 9.64}], "agreement": {"margin": 0.03, "all methods": {"on_each_member's_sign": {"agree": 11, "disagree": 0}, "on_each_pair's_order": {"agree": 53, "disagree": 2}}, "r²SCAN+rVV10 against r²SCAN": {"on_each_member's_sign": {"agree": 11, "disagree": 0}, "on_each_pair's_order": {"agree": 55, "disagree": 0}, "mean_difference": -0.12, "mean_absolute_difference_as_percent_of_the_mean_size": 1.0, "mean_absolute_difference_in_changes_between_members_as_percent_of_their_mean_size": 2.6}, "PBEsol against r²SCAN": {"on_each_member's_sign": {"agree": 11, "disagree": 0}, "on_each_pair's_order": {"agree": 53, "disagree": 2}, "mean_difference": -0.405, "mean_absolute_difference_as_percent_of_the_mean_size": 3.3, "mean_absolute_difference_in_changes_between_members_as_percent_of_their_mean_size": 9.6}, "RPBE against r²SCAN": {"on_each_member's_sign": {"agree": 11, "disagree": 0}, "on_each_pair's_order": {"agree": 54, "disagree": 1}, "mean_difference": 0.0155, "mean_absolute_difference_as_percent_of_the_mean_size": 2.3, "mean_absolute_difference_in_changes_between_members_as_percent_of_their_mean_size": 13.0}}}, {"quantity": "the static migration barrier in the easiest direction, in eV", "methods_and_checks": ["Calculated in VASP, in an ideal crystal, at r²SCAN's structures, which began from learned potentials' searches. The other methods are single points. We found no sound measurement for this sort of guest and host, so these values are unchecked."], "members": [{"member": "TiN", "note": "In its lowest form the guest has taken a host atom's site, and pushed that atom out. With vacancies in equilibrium, r²SCAN has at most about 10^-25 of the guests as interstitials at 400 °C. Its own record lists a doubt.", "r²SCAN": 1.55, "r²SCAN+rVV10": 1.56, "PBEsol": 1.77, "RPBE": 1.61}, {"member": "Ti₂N", "note": "Its own record lists a doubt.", "r²SCAN": 0.03, "r²SCAN+rVV10": 0.03, "PBEsol": 0.0, "RPBE": 0.0}, {"member": "ordered TiAlN₂", "note": "In its lowest form the guest has taken a host atom's site, and pushed that atom out. With vacancies in equilibrium, r²SCAN has at most about 10^-33 of the guests as interstitials at 400 °C. Its own record lists a doubt.", "r²SCAN": 2.36, "r²SCAN+rVV10": 2.42, "PBEsol": 2.69, "RPBE": 2.23}, {"member": "ZrN", "note": "In its lowest form the guest has taken a host atom's site, and pushed that atom out. With vacancies in equilibrium, r²SCAN has at most about 10^-6 of the guests as interstitials at 400 °C. Its own record lists a doubt.", "r²SCAN": 1.72, "r²SCAN+rVV10": 1.7, "PBEsol": 1.34, "RPBE": 1.48}, {"member": "orthorhombic MoN", "note": "In its lowest form the guest has taken a host atom's site, and pushed that atom out. With vacancies in equilibrium, r²SCAN has at most about 10^-33 of the guests as interstitials at 400 °C. Its own record lists a doubt.", "r²SCAN": 2.21, "r²SCAN+rVV10": 2.28, "PBEsol": 2.61, "RPBE": 1.96}, {"member": "HfN", "note": "With vacancies in equilibrium, r²SCAN has at most about 10^-49 of the guests as interstitials at 400 °C. Its own record lists a doubt.", "r²SCAN": 2.17, "r²SCAN+rVV10": 2.14, "PBEsol": 1.73, "RPBE": 1.93}, {"member": "Ta₂N", "note": "This crystal has empty places, and in the lowest interstitial at least one of its atoms has left its own site, which may take a high barrier. By the quicker settings, the guest in the undisturbed crystal lies about 0.1 eV higher, and would have a higher solution energy, a stronger binding to vacancies and perhaps a lower barrier, by up to that much. With vacancies in equilibrium, r²SCAN has at most about 10^-29 of the guests as interstitials at 400 °C. Its own record lists a doubt.", "r²SCAN": 0.99, "r²SCAN+rVV10": 0.99, "PBEsol": 0.67, "RPBE": 0.85}, {"member": "Ta₄N₅", "note": "Its own record lists a doubt.", "r²SCAN": 4.51, "r²SCAN+rVV10": 4.69, "PBEsol": 4.5, "RPBE": 4.11}, {"member": "ε-TaN", "note": "With vacancies in equilibrium, r²SCAN has at most about 10^-31 of the guests as interstitials at 400 °C. Its own record lists a doubt.", "r²SCAN": 3.33, "r²SCAN+rVV10": 3.4, "PBEsol": 3.17, "RPBE": 2.88}, {"member": "θ-TaN", "note": "In its lowest form the guest has taken a host atom's site, and pushed that atom out. With vacancies in equilibrium, r²SCAN has at most about 10^-49 of the guests as interstitials at 400 °C. Its own record lists a doubt.", "r²SCAN": 2.72, "r²SCAN+rVV10": 2.68, "PBEsol": 2.17, "RPBE": 2.37}, {"member": "NbO-type WN", "note": "In its lowest form the guest has taken a host atom's site, and pushed that atom out. This crystal has empty places, and in the lowest interstitial at least one of its atoms has left its own site, which may take a high barrier. By the quicker settings, the guest in the undisturbed crystal lies about 2.8 eV higher, and would have a higher solution energy, a stronger binding to vacancies and perhaps a lower barrier, by up to that much. With vacancies in equilibrium, r²SCAN has at most about 10^-13 of the guests as interstitials at 400 °C. Its own record lists a doubt.", "r²SCAN": 3.89, "r²SCAN+rVV10": 3.77, "PBEsol": 3.34, "RPBE": 3.31}], "agreement": {"margin": 0.03, "all methods": {"on_each_member's_sign": {"disagree": 0, "too_close_to_tell": 1}, "on_each_pair's_order": {"agree": 50, "disagree": 4, "too_close_to_tell": 1}}, "r²SCAN+rVV10 against r²SCAN": {"on_each_member's_sign": {"disagree": 0, "too_close_to_tell": 1}, "on_each_pair's_order": {"agree": 55, "disagree": 0}, "mean_difference": 0.0164, "mean_absolute_difference_as_percent_of_the_mean_size": 2.4, "mean_absolute_difference_in_changes_between_members_as_percent_of_their_mean_size": 5.8}, "PBEsol against r²SCAN": {"on_each_member's_sign": {"disagree": 0, "too_close_to_tell": 1}, "on_each_pair's_order": {"agree": 51, "disagree": 4}, "mean_difference": -0.135, "mean_absolute_difference_as_percent_of_the_mean_size": 13.3, "mean_absolute_difference_in_changes_between_members_as_percent_of_their_mean_size": 27.2}, "RPBE against r²SCAN": {"on_each_member's_sign": {"disagree": 0, "too_close_to_tell": 1}, "on_each_pair's_order": {"agree": 53, "disagree": 1, "too_close_to_tell": 1}, "mean_difference": -0.25, "mean_absolute_difference_as_percent_of_the_mean_size": 11.3, "mean_absolute_difference_in_changes_between_members_as_percent_of_their_mean_size": 14.7}}}, {"quantity": "log₁₀ of a lone interstitial's diffusivity in m²/s, in the fastest direction at 400 °C, by transition-state theory with the guest's own vibrations", "methods_and_checks": ["Calculated in VASP, in an ideal crystal, at r²SCAN's structures, which began from learned potentials' searches. The other methods are single points. We found no sound measurement for this sort of guest and host, so these values are unchecked."], "members": [{"member": "TiN", "note": "In its lowest form the guest has taken a host atom's site, and pushed that atom out. With vacancies in equilibrium, r²SCAN has at most about 10^-25 of the guests as interstitials at 400 °C. Its own record lists a doubt.", "r²SCAN": -19.5, "r²SCAN+rVV10": -19.6, "PBEsol": -21.2, "RPBE": -20.0}, {"member": "Ti₂N", "note": "Its own record lists a doubt.", "r²SCAN": -7.5, "r²SCAN+rVV10": -7.5}, {"member": "ordered TiAlN₂", "note": "In its lowest form the guest has taken a host atom's site, and pushed that atom out. With vacancies in equilibrium, r²SCAN has at most about 10^-33 of the guests as interstitials at 400 °C. Its own record lists a doubt.", "r²SCAN": -24.8, "r²SCAN+rVV10": -25.2, "PBEsol": -26.9, "RPBE": -23.7}, {"member": "ZrN", "note": "In its lowest form the guest has taken a host atom's site, and pushed that atom out. With vacancies in equilibrium, r²SCAN has at most about 10^-6 of the guests as interstitials at 400 °C. Its own record lists a doubt.", "r²SCAN": -19.9, "r²SCAN+rVV10": -19.8, "PBEsol": -17.1, "RPBE": -18.2}, {"member": "orthorhombic MoN", "note": "In its lowest form the guest has taken a host atom's site, and pushed that atom out. With vacancies in equilibrium, r²SCAN has at most about 10^-33 of the guests as interstitials at 400 °C. Its own record lists a doubt.", "r²SCAN": -23.9, "r²SCAN+rVV10": -24.5, "PBEsol": -26.8, "RPBE": -22.2}, {"member": "HfN", "note": "With vacancies in equilibrium, r²SCAN has at most about 10^-49 of the guests as interstitials at 400 °C. Its own record lists a doubt.", "r²SCAN": -22.9, "r²SCAN+rVV10": -22.9, "PBEsol": -20.0, "RPBE": -21.2}, {"member": "Ta₂N", "note": "This crystal has empty places, and in the lowest interstitial at least one of its atoms has left its own site, which may take a high barrier. By the quicker settings, the guest in the undisturbed crystal lies about 0.1 eV higher, and would have a higher solution energy, a stronger binding to vacancies and perhaps a lower barrier, by up to that much. With vacancies in equilibrium, r²SCAN has at most about 10^-29 of the guests as interstitials at 400 °C. Its own record lists a doubt.", "r²SCAN": -14.6, "r²SCAN+rVV10": -14.5, "PBEsol": -12.1, "RPBE": -13.5}, {"member": "Ta₄N₅", "note": "Its own record lists a doubt.", "r²SCAN": -39.4, "r²SCAN+rVV10": -40.7, "PBEsol": -39.2, "RPBE": -36.4}, {"member": "ε-TaN", "note": "With vacancies in equilibrium, r²SCAN has at most about 10^-31 of the guests as interstitials at 400 °C. Its own record lists a doubt.", "r²SCAN": -30.4, "r²SCAN+rVV10": -30.9, "PBEsol": -29.2, "RPBE": -27.0}, {"member": "θ-TaN", "note": "In its lowest form the guest has taken a host atom's site, and pushed that atom out. With vacancies in equilibrium, r²SCAN has at most about 10^-49 of the guests as interstitials at 400 °C. Its own record lists a doubt.", "r²SCAN": -27.4, "r²SCAN+rVV10": -27.1, "PBEsol": -23.3, "RPBE": -24.8}, {"member": "NbO-type WN", "note": "In its lowest form the guest has taken a host atom's site, and pushed that atom out. This crystal has empty places, and in the lowest interstitial at least one of its atoms has left its own site, which may take a high barrier. By the quicker settings, the guest in the undisturbed crystal lies about 2.8 eV higher, and would have a higher solution energy, a stronger binding to vacancies and perhaps a lower barrier, by up to that much. With vacancies in equilibrium, r²SCAN has at most about 10^-13 of the guests as interstitials at 400 °C. Its own record lists a doubt.", "r²SCAN": -36.8, "r²SCAN+rVV10": -36.0, "PBEsol": -32.7, "RPBE": -32.5}], "agreement": {"margin": 0.3, "all methods": {"on_each_member's_sign": {"agree": 11, "disagree": 0}, "on_each_pair's_order": {"agree": 50, "disagree": 4, "too_close_to_tell": 1}}, "r²SCAN+rVV10 against r²SCAN": {"on_each_member's_sign": {"agree": 11, "disagree": 0}, "on_each_pair's_order": {"agree": 54, "disagree": 0, "too_close_to_tell": 1}, "mean_difference": -0.145, "mean_absolute_difference_as_percent_of_the_mean_size": 1.6, "mean_absolute_difference_in_changes_between_members_as_percent_of_their_mean_size": 5.7}, "PBEsol against r²SCAN": {"on_each_member's_sign": {"disagree": 0}, "on_each_pair's_order": {"agree": 40, "disagree": 4, "too_close_to_tell": 1}, "mean_difference": 1.11, "mean_absolute_difference_as_percent_of_the_mean_size": 9.4, "mean_absolute_difference_in_changes_between_members_as_percent_of_their_mean_size": 33.7}, "RPBE against r²SCAN": {"on_each_member's_sign": {"disagree": 0}, "on_each_pair's_order": {"agree": 44, "disagree": 1}, "mean_difference": 2.01, "mean_absolute_difference_as_percent_of_the_mean_size": 8.1, "mean_absolute_difference_in_changes_between_members_as_percent_of_their_mean_size": 17.4}}}]}